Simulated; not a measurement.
{"property": "local vibrational modes of a defect", "host": "wurtzite AlN", "formula": "AlN", "defect": "B on a site of Al paired with Be on a site of Al", "symbol": "B_Al–Be_Al", "charge": "0", "space_group_of_the_host": "P6_3mc", "series": ["Local modes of B on a site of Al paired with another defect, in wurtzite AlN", "Local modes of B_Al–Be_Al in wurtzite AlN, by charge", "Local modes of B_Al–Be_Al(0) across hosts"], "method": "Every value is calculated by DFT, and not measured, in the plane-wave PAW program VASP 6.6.1, and is in the meta-GGA r²SCAN unless it's under another method's name. The cell has 72 sites, on the lattice of r²SCAN in our DFT code, with one mean-value k-point, a cutoff of 500 eV and the PAW files Al, B_GW, Be and N_GW_new. Each run began with a rough one in PBEsol. The form and spin that it starts from were the lowest at this charge in HSE06, in a search of many sites, shapes and spins in our DFT code, on an earlier build, in which this charge is stable for some Fermi levels. That leaves out states whose carrier spreads into the host's bands. Such a search misses a lower form in about 4% of cases. r²SCAN relaxed that start, and moved each light atom (B#2 and Be#1) by ±0.02 Å along three axes. The other force constants began as the perfect supercell's in r²SCAN, with guessed springs for new bonds. Those that a local mode needs were then calculated, by further moves along it, until at least 95% of it lay along calculated moves. That analysis is by our own code. To compare methods, the screened hybrid HSE06 and the GGAs PBEsol and RPBE were each set to relax the defect in that cell, and to move it there along the highest of those modes, up to three (only the highest of a degenerate set), allowing for a small change in their shape. All keep that one lattice. Each method's own would change its values. There is no dispersion term, spin–orbit coupling, temperature or zero-point expansion of the lattice.", "lab_check": "For modes of heavier atoms, r²SCAN passed a check against 45 measured lines in semiconductors, with none in an oxide. It found no mode for one. Its harmonic values of the rest were 2.0% off on average and 9% at worst, and its changes between defects in one host were 8% off, with the right sign in 269 of the 270 that were over 3%. HSE06 was about 2% off, and PBEsol and RPBE 3 to 4% too low. Over both H and heavier atoms, 45 isotope shifts were 4.6% off. Most of the measured lines were read in abstracts, reviews and tables, and no mode in a gap of the host's bands was among them.", "known_error": "In 95 defects in oxides, nitrides and other crystals with wide gaps, a cell of about twice this size changed local modes by 0.5% on average and 2.6% at most, but for one that relaxed otherwise. A 2×2×2 k-mesh changed those of about 120 defects by 0.2% on average and 3% at most. Harder PAW files at 950 eV changed 115 defects' modes by 0.5% on average and 7% at most. Moving every atom changed three defects' by at most 0.2%. A mode near a band's edge can count as local in one cell and not in another, and one can be missed if it's weakly localised, above all in a gap, or if it lies mostly on a displaced neighbour. Under 1,000 cm⁻¹ HSE06's values, which come from its forces, are now and then rough. ", "definitions": "A local mode here lies outside the perfect crystal's phonon bands (over 1% above their top, or in a gap and 2.5% clear of them), and has at least 30% of its kinetic energy on the light atoms and their neighbours. The defect's other atoms may have modes of their own, which are given apart, and only where they were calculated and lie over 2% above the bands. The point group is that of the atoms within about 3 Å of the defect, to 0.05 Å. Modes that it makes degenerate are given as one, at their mean, since the cell's shape and its k-points can split them, and can lower the point group too. Wavenumbers are harmonic unless they're called anharmonic, and are for each element's commonest isotope. Whether a mode shows in infrared absorption or Raman scattering isn't calculated. A light atom's force constants and own wavenumbers are with every other atom held, along its three principal axes, and aren't lines of a spectrum. Its quartiles are those of the wavenumbers among which its kinetic energy along that axis is shared once all atoms move. Inside the host's bands these are rough, since they rest mostly on the perfect crystal's force constants, and are no sharp lines. A small v is a vacancy.", "notes": ["HSE06 has no value for a mode that may mix strongly with others in that method, or that it found unstable.", "PBEsol has no value for a mode that may mix strongly with others in that method, or that it found unstable.", "RPBE has no value for a mode that may mix strongly with others in that method, or that it found unstable."], "structure_in_r²SCAN": {"shape": "One Be lies 0.43 Å from a 4-fold site of Al, with 3 N at 1.70 to 1.71 Å. One B lies on a 4-fold site of Al, with 4 N at 1.60 to 1.68 Å. Those two atoms are 3.53 Å apart.", "point_group": "C1", "atoms_Å": {"Be#1": "0.000 0.000 0.000", "B#2": "3.522 -0.190 -0.114", "N#3": "2.357 -1.099 -0.737", "N#4": "3.474 -0.199 1.536", "N#5": "3.473 1.375 -0.675", "N#6": "4.877 -1.010 -0.684", "N#7": "0.318 1.516 -0.709", "N#8": "0.328 -0.192 1.661", "N#9": "-1.155 -1.048 -0.702"}, "largest_force_left_eV/Å": 0.007}, "electrons_in_r²SCAN": {"net_spin_μB": 1, "moments_in_the_atoms'_spheres_μB": {"N#3": 0.56, "N#6": 0.08}, "least_gap_within_one_spin_at_the_k_point_eV": 1.66, "energies_of_other_net_spins_above_it_unrelaxed_eV": {"3 μB": 5.82}}, "top_of_the_host's_phonon_bands_in_r²SCAN": "898 cm⁻¹, from the force constants of a perfect cell of 160 sites. Those lack the long-range field of the longest longitudinal optical waves, which may lie higher, or in a gap. Without that field a gap among the optical bands can also close, and a mode in it then isn't listed.", "local_modes": [{"r²SCAN_wavenumber_cm⁻¹": 593, "degeneracy": 1, "lies": "in the gap between the host's phonon bands, from 577 to 623 cm⁻¹", "shares_of_its_kinetic_energy": {"B#2": 0.16, "N#5": 0.15, "N#4": 0.08, "N#3": 0.04, "N#6": 0.03, "N#7": 0.02, "N#9": 0.02}, "moves_for_a_longest_of_1": {"Be#1": "-0.03 0.13 -0.07", "B#2": "-0.16 -0.64 0.75", "N#3": "-0.01 -0.09 0.43", "N#4": "0.06 -0.12 -0.63", "N#5": "-0.19 0.82 -0.17", "N#6": "0.25 -0.28 -0.03", "N#7": "-0.09 0.32 -0.09", "N#8": "0.06 -0.01 -0.08", "N#9": "0.27 0.15 -0.03"}, "changes_of_bonds_with_those_moves": {"B#2–N#3": -0.29, "B#2–N#4": -1.39, "B#2–N#5": 1.68, "B#2–N#6": 0.43, "Be#1–N#7": 0.17, "Be#1–N#9": -0.23}, "isotopes_in_r²SCAN": [{"change": "¹⁰B in place of ¹¹B at B#2", "wavenumber_cm⁻¹": 598, "shift_cm⁻¹": 4.9}]}], "light_atoms_in_r²SCAN": [{"atom": "B#2", "neighbours_Å": {"N#3": 1.604, "N#4": 1.651, "N#5": 1.663, "N#6": 1.683}, "principal_axes": [{"axis": "0.64 0.56 0.53", "force_constant_eV/Å²": 19.6, "own_wavenumber_cm⁻¹": 696, "quartiles_cm⁻¹": [560, 720, 840]}, {"axis": "0.14 0.59 -0.79", "force_constant_eV/Å²": 16.5, "own_wavenumber_cm⁻¹": 638, "quartiles_cm⁻¹": [530, 590, 760]}, {"axis": "0.75 -0.58 -0.30", "force_constant_eV/Å²": 12.6, "own_wavenumber_cm⁻¹": 559, "quartiles_cm⁻¹": [450, 540, 580]}]}, {"atom": "Be#1", "neighbours_Å": {"N#7": 1.704, "N#8": 1.704, "N#9": 1.71}, "principal_axes": [{"axis": "-0.34 -0.89 0.32", "force_constant_eV/Å²": 15.0, "own_wavenumber_cm⁻¹": 673, "quartiles_cm⁻¹": [520, 710, 770]}, {"axis": "0.44 0.15 0.88", "force_constant_eV/Å²": 14.5, "own_wavenumber_cm⁻¹": 661, "quartiles_cm⁻¹": [510, 690, 750]}, {"axis": "0.83 -0.44 -0.34", "force_constant_eV/Å²": 8.58, "own_wavenumber_cm⁻¹": 509, "quartiles_cm⁻¹": [450, 500, 550]}]}], "bonds_by_method_Å": {"mean from B#2 to N#3, N#4 and N#5": {"r²SCAN": 1.639, "HSE06": 1.634, "PBEsol": 1.625, "RPBE": 1.631}, "mean from Be#1 to N#7, N#8 and N#9": {"r²SCAN": 1.706, "HSE06": 1.703, "PBEsol": 1.705, "RPBE": 1.702}}, "host_crystal": {"primitive_cell_Å": ["3.1071 0.0000 0.0000", "-1.5536 2.6908 0.0000", "0.0000 0.0000 4.9789"], "supercell_matrices": {"72 sites": [[-3, -1, -1], [3, 1, -1], [0, -3, 1]]}}, "run_times": ["r²SCAN relaxation, force constants and local modes, in VASP, in the small cell (72 atoms): 5,699 s on 16 vCPUs (AMD EPYC).", "HSE06 relaxation and displacements, in VASP, in the small cell (72 atoms): 699 s on 32 vCPUs (AMD EPYC).", "PBEsol relaxation and displacements, in VASP, in the small cell (72 atoms): 324 s on 16 vCPUs (AMD EPYC).", "RPBE relaxation and displacements, in VASP, in the small cell (72 atoms): 287 s on 16 vCPUs (AMD EPYC).", "r²SCAN single point at another spin, in VASP, in the small cell (72 atoms): 66 s on 16 vCPUs (Intel Xeon)."]}